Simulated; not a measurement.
{"material": "Fm-3m TiC(100) on Pnma BaI₂(100)", "family": "metals on semiconductors and insulators", "design": {"substrate": "BaI2", "film": "TiC", "fit": 1}, "method": "One abrupt interface between two stoichiometric slabs in vacuum, at 0 K, with the film strained to the substrate. Indices are on the axes of each space group's standard setting. Each crystal was relaxed beforehand in r²SCAN+rVV10 in VASP. The learned potential PET-MAD ranked its faces and endings, and with D3 chose the arrangement, and but for magnetic metals and some other magnets set the film's thinning and inner displacements and each slab's far face, which DFT holds as they are. r²SCAN+rVV10 in our DFT code (PAW, 480 eV, dipole correction) relaxed up to 6 Å on each side of the interface, and the same atoms of each slab alone, for up to three pairs of endings. The values are those of the pair with the highest work of separation less the cost of its two cuts, which is the potential's less what the bare slabs gain in DFT. Band edges are those of the unstrained bulk crystals in HSE06, plus any spin–orbit shift from r²SCAN in VASP, lined up by the atoms' potentials in each slab's middle, and followed to the interface along any field there.", "check_against_measurements": {"summary": "The barriers were compared with published measurements on 249 pairs, whatever face was measured and with a pair's two barriers related by its measured gap, and were 0.45 eV off for electrons and 0.53 for holes (root mean square), with the largest misses on wide gaps. Their differences between two substrates under one metal beat predicting none, though for electrons only narrowly without the gaps of over 5 eV, but those between two metals on one substrate didn't: they were 0.44 eV off against 0.38, though 70% of those measured at 0.2 eV or more had the right sign. The works were compared with those of 62 pairs, mostly from liquid drops on ceramics or glass and then raised by 28% (the median by which the solid metals' calculated surface energies exceed their liquids' measured surface tensions), and were 0.76 J/m² too high on average, most of all on nitrides, SiC and diamond, and their differences were worse than predicting none (1.04 against 0.54 J/m²). The dipole is unchecked. Where two metals' barriers were calculated to differ by 0.65 eV or more, the measured difference was typically a third of that, so a ranking of metals is the calculation's, and may not hold in real contacts. The 25 electron barriers that were calculated at 0.6 eV or less, with 1.5 eV or more for holes, were 0.5 eV too low on average. About a fifth of the library was added after this comparison: most of its magnets, ordered alloys and semimetals, every crystal of over 24 atoms, and those with Pr, Nd or a noble gas. Eleven electron barriers with those metals, seven of them Cr's, were then 0.77 eV off, or 0.43 without Cr on BN, which was 2.2 eV too low. Three more were stopped unfinished.", "properties": {"electron barrier": {"bar": "missed, with an error in a change of substrate of 0.63 eV, against a bar of 0.40 and 1.31 for predicting no change", "least_change_taken_as_resolved": "0.65 eV"}, "hole barrier": {"bar": "missed, with an error in a change of substrate of 0.80 eV, against a bar of 0.40 and 1.71 for predicting no change", "least_change_taken_as_resolved": "0.8 eV"}}, "failed": {"a barrier's change between two metals on one substrate": "an error of 0.44 eV, against a bar of 0.40 and 0.38 for predicting no change", "work of separation": "an error in a change of 1.04 J/m², against a bar of 0.45 and 0.54 for predicting no change"}}, "warnings": ["Nothing tests how far the two crystals would react in time, or whether this interface could be grown. Other faces, endings or oxygen contents can give very different values."], "caution": "Some of these results are doubtful; see the notes after them.", "substrate": {"formula": "BaI2", "space_group": "Pnma", "lattice_lengths_A": [8.895, 5.285, 10.696], "face": "(100)", "cells_in_the_ending": 1, "outer_planes_before_relaxing": "I, I at 1.0 Å, Ba₂ at 2.0 Å, I at 2.9 Å", "on_the_relaxed_bare_face": "each element's outermost atom lies at a depth of 0.0 Å for I and 1.5 Å for Ba", "hse06_gap_eV": 3.9, "r2scan_rvv10_gap_without_spin_orbit_coupling_eV": 3.68, "spin_orbit_coupling_included": true, "bare_ionisation_energy_eV": 6.85, "bare_electron_affinity_eV": 2.96}, "film": {"formula": "TiC", "space_group": "Fm-3m", "lattice_lengths_A": [4.326, 4.326, 4.326], "face": "(100)", "cells_in_the_ending": 1, "outer_planes_before_relaxing": "TiC, TiC at 2.2 Å", "on_the_relaxed_bare_face": "each element's outermost atom lies at a depth of 0.0 Å for C and 0.1 Å for Ti", "note": "The lattice lengths are the unstrained crystal's, and the bare levels the strained film's.", "bare_work_function_eV": 4.58}, "fit": "13 cells of TiC(100) on 2 of BaI₂(100), with [05-1] along [010], in 113.1 Å² and 216 atoms; the film is strained by −3.0% and −4.2% in the plane and +1.9% along its normal", "values": {"electron_barrier_eV": 1.54, "hole_barrier_eV": 2.35, "work_of_separation_J_per_m2": 0.29, "shortest_distance_across_A": 3.05, "interface_dipole_eV": 0.09}, "standard_errors": {}, "definitions": {"electron_barrier_eV": "The substrate's conduction edge less the Fermi level.", "hole_barrier_eV": "The Fermi level less the substrate's valence edge.", "work_of_separation_J_per_m2": "The energy to part the interface into two relaxed slabs, with the film still strained.", "shortest_distance_across_A": "The shortest distance between an atom of the substrate and one of the film.", "interface_dipole_eV": "How far joining raises the film's levels against the substrate's, from where a common vacuum level puts them."}, "search": ["the learned potential PET-MAD, with D3's dispersion, relaxed 32 placings of 2 pairs of endings, and has a work of separation of 0.29 J/m² for this one", "BaI₂ ends, before relaxing and in one cell of its face, in I, I at 1.0 Å, Ba₂ at 2.0 Å, I at 2.9 Å", "TiC ends, before relaxing and in one cell of its face, in TiC, TiC at 2.2 Å"], "other_endings": ["in the same DFT with BaI₂ ending in I, I at 1.5 Å, Ba₂ at 2.5 Å, which ranks 0.07 J/m² behind: electron barrier 1.04 eV, hole barrier 2.86 eV, dipole +0.16 eV and work of separation 0.22 J/m², with a bare ionisation energy of 7.28 eV for BaI₂ and Ti–I nearest across (its joined cell's furthest atom, of I, moved 1.20 Å)"], "bonding": "shortest distance across 3.05 Å (Ti–I, the film's atom first); contacts within 1.17 times their covalent radii and 0.7 Å of both atoms' shortest: Ti–I 3.5 per nm² at 3.05–3.44 Å", "structure": {"cell_A": [[10.57, 0.0, 0.0], [0.0, 10.696, 0.0], [0.0, 0.0, 48.0]], "symbols": "I I Ba Ba I I I I Ba Ba I I I I Ba Ba I I I I Ba Ba I I I I Ba Ba I I I I Ba Ba I I I I Ba Ba I I I I Ba Ba I I I I Ba Ba I I I I Ba Ba I I Ti C Ti C Ti C Ti C Ti C Ti C Ti C Ti C Ti C Ti C Ti C Ti C Ti C Ti C Ti C Ti C Ti C Ti C Ti C Ti C Ti C Ti C Ti C Ti C Ti C Ti C Ti C Ti C Ti C Ti C Ti C Ti C Ti C Ti C Ti C Ti C Ti C Ti C Ti C Ti C Ti C Ti C Ti C Ti C Ti C Ti C Ti C Ti C Ti C Ti C Ti C Ti C Ti C Ti C Ti C Ti C Ti C Ti C Ti C Ti C Ti C Ti C Ti C Ti C Ti C Ti C Ti C Ti C Ti C Ti C Ti C Ti C Ti C Ti C Ti C Ti C Ti C Ti C", "substrate_atoms": 60, "positions_from_the_learned_potential_A": [[1.31, 3.27, 6.57], [1.32, 9.8, 6.86], [1.32, 6.67, 8.4], [3.96, 1.34, 8.05], [3.97, 4.68, 9.22], [3.97, 8.88, 10.1], [1.32, 1.71, 10.66], [1.32, 6.1, 11.77], [1.32, 9.42, 12.7], [3.96, 4.07, 12.73], [3.96, 0.75, 13.67], [3.96, 7.14, 14.7], [1.32, 3.55, 15.18], [1.32, 9.95, 16.22], [1.32, 6.63, 17.15], [3.96, 1.28, 17.18], [3.96, 4.6, 18.11], [3.96, 8.9, 19.15], [1.32, 1.8, 19.63], [1.32, 6.1, 20.66], [1.32, 9.42, 21.6], [3.96, 4.07, 21.63], [3.96, 0.75, 22.56], [4.1, 7.08, 23.64], [1.38, 3.48, 24.11], [1.31, 10.09, 25.01], [1.32, 6.63, 25.84], [3.92, 1.37, 25.98], [3.79, 4.63, 27.33], [3.68, 8.67, 27.49], [6.6, 3.27, 6.57], [6.6, 9.8, 6.86], [6.6, 6.67, 8.4], [9.25, 1.34, 8.05], [9.25, 4.68, 9.22], [9.26, 8.88, 10.1], [6.6, 1.71, 10.66], [6.61, 6.1, 11.77], [6.61, 9.42, 12.7], [9.25, 4.07, 12.73], [9.25, 0.75, 13.67], [9.25, 7.14, 14.7], [6.61, 3.55, 15.18], [6.61, 9.95, 16.22], [6.61, 6.63, 17.15], [9.25, 1.28, 17.18], [9.25, 4.6, 18.11], [9.25, 8.9, 19.15], [6.61, 1.8, 19.63], [6.61, 6.1, 20.66], [6.61, 9.42, 21.6], [9.25, 4.07, 21.63], [9.25, 0.75, 22.56], [9.12, 7.06, 23.63], [6.62, 3.5, 24.43], [6.56, 10.02, 25.23], [6.58, 6.63, 26.35], [9.25, 1.25, 25.98], [9.63, 4.37, 27.35], [9.39, 8.44, 27.46], [5.77, 5.29, 41.31], [6.18, 3.23, 41.43], [6.18, 3.23, 39.18], [5.77, 5.29, 39.21], [5.77, 5.29, 37.01], [6.18, 3.23, 37.02], [6.18, 3.24, 34.82], [5.77, 5.29, 34.81], [5.76, 5.29, 32.64], [6.17, 3.23, 32.63], [6.18, 3.23, 30.52], [5.78, 5.3, 30.39], [9.84, 6.11, 41.31], [10.24, 4.06, 41.43], [10.24, 4.06, 39.18], [9.83, 6.11, 39.21], [9.84, 6.11, 37.01], [10.24, 4.06, 37.02], [10.24, 4.06, 34.82], [9.84, 6.11, 34.81], [9.83, 6.12, 32.63], [10.24, 4.06, 32.6], [10.23, 4.06, 30.43], [9.83, 6.13, 30.44], [7.4, 7.76, 41.31], [7.8, 5.7, 41.43], [7.8, 5.7, 39.18], [7.4, 7.76, 39.21], [7.4, 7.76, 37.01], [7.8, 5.7, 37.02], [7.8, 5.7, 34.82], [7.4, 7.76, 34.81], [7.4, 7.76, 32.64], [7.8, 5.7, 32.63], [7.8, 5.7, 30.54], [7.38, 7.76, 30.4], [3.33, 6.94, 41.31], [3.74, 4.88, 41.43], [3.74, 4.88, 39.18], [3.33, 6.94, 39.21], [3.33, 6.94, 37.01], [3.74, 4.88, 37.02], [3.74, 4.88, 34.82], [3.33, 6.94, 34.82], [3.33, 6.94, 32.63], [3.74, 4.88, 32.6], [3.73, 4.88, 30.43], [3.33, 6.92, 30.45], [0.89, 8.58, 41.31], [1.3, 6.53, 41.43], [1.3, 6.53, 39.18], [0.89, 8.58, 39.21], [0.89, 8.58, 37.01], [1.3, 6.52, 37.02], [1.3, 6.53, 34.82], [0.89, 8.58, 34.81], [0.89, 8.59, 32.63], [1.3, 6.52, 32.63], [1.3, 6.53, 30.55], [0.9, 8.59, 30.42], [9.02, 10.23, 41.31], [9.43, 8.17, 41.43], [9.43, 8.17, 39.18], [9.02, 10.23, 39.21], [9.02, 10.23, 37.01], [9.43, 8.17, 37.02], [9.43, 8.17, 34.82], [9.02, 10.23, 34.82], [9.03, 10.22, 32.64], [9.43, 8.17, 32.61], [9.43, 8.17, 30.42], [9.02, 10.25, 30.44], [6.58, 1.18, 41.31], [6.99, 9.82, 41.43], [6.99, 9.82, 39.18], [6.58, 1.18, 39.21], [6.58, 1.18, 37.01], [6.99, 9.82, 37.02], [6.99, 9.81, 34.82], [6.58, 1.18, 34.82], [6.58, 1.18, 32.67], [6.99, 9.82, 32.63], [6.99, 9.82, 30.53], [6.58, 1.18, 30.38], [4.96, 9.41, 41.31], [5.36, 7.35, 41.43], [5.36, 7.35, 39.18], [4.96, 9.4, 39.21], [4.96, 9.4, 37.01], [5.36, 7.35, 37.02], [5.36, 7.35, 34.83], [4.96, 9.4, 34.82], [4.95, 9.4, 32.65], [5.37, 7.34, 32.63], [5.37, 7.35, 30.54], [4.98, 9.42, 30.49], [2.52, 0.35, 41.31], [2.93, 8.99, 41.43], [2.92, 8.99, 39.18], [2.52, 0.35, 39.21], [2.52, 0.35, 37.01], [2.92, 8.99, 37.02], [2.92, 8.99, 34.82], [2.52, 0.35, 34.81], [2.52, 0.35, 32.64], [2.92, 8.99, 32.61], [2.93, 8.99, 30.43], [2.52, 0.36, 30.38], [0.08, 2.0, 41.31], [0.49, 10.64, 41.43], [0.49, 10.64, 39.18], [0.08, 2.0, 39.21], [0.08, 2.0, 37.01], [0.49, 10.64, 37.02], [0.49, 10.64, 34.82], [0.08, 2.0, 34.81], [0.08, 2.01, 32.64], [0.49, 10.64, 32.62], [0.49, 10.64, 30.51], [0.07, 1.99, 30.37], [8.21, 3.65, 41.31], [8.62, 1.59, 41.43], [8.62, 1.59, 39.18], [8.21, 3.64, 39.21], [8.21, 3.65, 37.01], [8.62, 1.59, 37.02], [8.62, 1.59, 34.83], [8.21, 3.65, 34.82], [8.22, 3.65, 32.65], [8.61, 1.59, 32.64], [8.61, 1.59, 30.55], [8.19, 3.64, 30.45], [4.14, 2.82, 41.31], [4.55, 0.77, 41.43], [4.55, 0.77, 39.18], [4.14, 2.82, 39.21], [4.14, 2.82, 37.01], [4.55, 0.76, 37.02], [4.55, 0.77, 34.83], [4.14, 2.82, 34.81], [4.14, 2.83, 32.64], [4.55, 0.77, 32.64], [4.56, 0.77, 30.55], [4.15, 2.8, 30.42], [1.71, 4.47, 41.31], [2.11, 2.41, 41.43], [2.11, 2.41, 39.18], [1.7, 4.47, 39.21], [1.7, 4.47, 37.01], [2.11, 2.41, 37.02], [2.11, 2.41, 34.82], [1.7, 4.47, 34.81], [1.7, 4.47, 32.63], [2.11, 2.41, 32.62], [2.11, 2.4, 30.52], [1.7, 4.46, 30.41]], "relaxed_positions_A": [[1.31, 3.27, 6.57], [1.32, 9.8, 6.86], [1.32, 6.67, 8.4], [3.96, 1.34, 8.05], [3.97, 4.68, 9.22], [3.97, 8.88, 10.1], [1.32, 1.71, 10.66], [1.32, 6.1, 11.77], [1.32, 9.42, 12.7], [3.96, 4.07, 12.73], [3.96, 0.75, 13.67], [3.96, 7.14, 14.7], [1.32, 3.55, 15.18], [1.32, 9.95, 16.22], [1.32, 6.63, 17.15], [3.96, 1.28, 17.18], [3.96, 4.6, 18.11], [3.96, 8.9, 19.15], [1.32, 1.8, 19.63], [1.32, 6.1, 20.66], [1.32, 9.42, 21.6], [3.96, 4.07, 21.63], [3.96, 0.75, 22.56], [4.01, 7.14, 23.54], [1.36, 3.53, 24.06], [1.31, 10.1, 25.04], [1.33, 6.63, 25.92], [3.95, 1.31, 26.01], [3.86, 4.55, 27.23], [3.81, 8.62, 27.44], [6.6, 3.27, 6.57], [6.6, 9.8, 6.86], [6.6, 6.67, 8.4], [9.25, 1.34, 8.05], [9.25, 4.68, 9.22], [9.26, 8.88, 10.1], [6.6, 1.71, 10.66], [6.61, 6.1, 11.77], [6.61, 9.42, 12.7], [9.25, 4.07, 12.73], [9.25, 0.75, 13.67], [9.25, 7.14, 14.7], [6.61, 3.55, 15.18], [6.61, 9.95, 16.22], [6.61, 6.63, 17.15], [9.25, 1.28, 17.18], [9.25, 4.6, 18.11], [9.25, 8.9, 19.15], [6.61, 1.8, 19.63], [6.61, 6.1, 20.66], [6.61, 9.42, 21.6], [9.25, 4.07, 21.63], [9.25, 0.75, 22.56], [9.2, 7.13, 23.54], [6.59, 3.54, 24.23], [6.58, 10.03, 25.14], [6.6, 6.62, 26.23], [9.23, 1.22, 26.02], [9.4, 4.44, 27.17], [9.34, 8.49, 27.43], [5.77, 5.29, 41.34], [6.18, 3.24, 41.46], [6.18, 3.24, 39.21], [5.77, 5.29, 39.24], [5.77, 5.29, 37.04], [6.18, 3.23, 37.05], [6.18, 3.24, 34.86], [5.77, 5.29, 34.83], [5.77, 5.29, 32.69], [6.18, 3.23, 32.64], [6.18, 3.23, 30.53], [5.78, 5.29, 30.38], [9.84, 6.12, 41.34], [10.24, 4.06, 41.46], [10.24, 4.06, 39.21], [9.84, 6.11, 39.24], [9.84, 6.12, 37.04], [10.24, 4.06, 37.05], [10.24, 4.06, 34.86], [9.84, 6.11, 34.84], [9.84, 6.12, 32.68], [10.24, 4.06, 32.63], [10.24, 4.06, 30.49], [9.84, 6.12, 30.41], [7.4, 7.76, 41.34], [7.81, 5.7, 41.46], [7.8, 5.7, 39.21], [7.4, 7.76, 39.24], [7.4, 7.76, 37.04], [7.8, 5.7, 37.05], [7.8, 5.7, 34.86], [7.4, 7.76, 34.84], [7.4, 7.76, 32.69], [7.8, 5.7, 32.64], [7.8, 5.7, 30.54], [7.39, 7.76, 30.39], [3.33, 6.94, 41.34], [3.74, 4.88, 41.46], [3.74, 4.88, 39.21], [3.33, 6.94, 39.24], [3.33, 6.94, 37.04], [3.74, 4.88, 37.05], [3.74, 4.88, 34.85], [3.33, 6.94, 34.84], [3.33, 6.94, 32.68], [3.74, 4.88, 32.63], [3.74, 4.88, 30.48], [3.33, 6.92, 30.43], [0.89, 8.58, 41.34], [1.3, 6.53, 41.46], [1.3, 6.53, 39.21], [0.89, 8.58, 39.24], [0.89, 8.58, 37.04], [1.3, 6.53, 37.05], [1.3, 6.53, 34.86], [0.89, 8.58, 34.84], [0.89, 8.58, 32.68], [1.3, 6.53, 32.64], [1.3, 6.52, 30.55], [0.9, 8.58, 30.4], [9.02, 10.23, 41.34], [9.43, 8.17, 41.46], [9.43, 8.17, 39.21], [9.02, 10.23, 39.24], [9.02, 10.23, 37.04], [9.43, 8.17, 37.05], [9.43, 8.17, 34.85], [9.03, 10.23, 34.84], [9.03, 10.22, 32.68], [9.43, 8.17, 32.63], [9.43, 8.17, 30.46], [9.02, 10.25, 30.42], [6.59, 1.18, 41.34], [6.99, 9.82, 41.46], [6.99, 9.82, 39.21], [6.58, 1.18, 39.24], [6.58, 1.18, 37.04], [6.99, 9.82, 37.05], [6.99, 9.82, 34.86], [6.58, 1.18, 34.84], [6.58, 1.18, 32.71], [6.99, 9.82, 32.64], [6.99, 9.82, 30.54], [6.58, 1.18, 30.36], [4.96, 9.41, 41.34], [5.37, 7.35, 41.46], [5.37, 7.35, 39.21], [4.96, 9.41, 39.24], [4.96, 9.41, 37.04], [5.37, 7.35, 37.05], [5.36, 7.35, 34.86], [4.96, 9.41, 34.84], [4.95, 9.4, 32.69], [5.37, 7.35, 32.64], [5.37, 7.35, 30.54], [4.97, 9.42, 30.46], [2.52, 0.36, 41.34], [2.93, 9.0, 41.46], [2.93, 9.0, 39.21], [2.52, 0.36, 39.24], [2.52, 0.36, 37.04], [2.93, 8.99, 37.05], [2.93, 8.99, 34.85], [2.52, 0.36, 34.83], [2.52, 0.35, 32.69], [2.93, 9.0, 32.63], [2.93, 8.99, 30.48], [2.52, 0.36, 30.36], [0.08, 2.0, 41.34], [0.49, 10.64, 41.46], [0.49, 10.64, 39.21], [0.08, 2.0, 39.24], [0.08, 2.0, 37.04], [0.49, 10.64, 37.05], [0.49, 10.64, 34.86], [0.08, 2.0, 34.83], [0.08, 2.0, 32.69], [0.49, 10.64, 32.63], [0.49, 10.64, 30.53], [0.08, 2.0, 30.36], [8.21, 3.65, 41.34], [8.62, 1.59, 41.46], [8.62, 1.59, 39.21], [8.21, 3.65, 39.24], [8.21, 3.65, 37.04], [8.62, 1.59, 37.05], [8.62, 1.59, 34.86], [8.21, 3.65, 34.84], [8.21, 3.65, 32.69], [8.62, 1.59, 32.64], [8.61, 1.59, 30.55], [8.2, 3.64, 30.43], [4.15, 2.82, 41.34], [4.55, 0.77, 41.46], [4.55, 0.77, 39.21], [4.14, 2.82, 39.24], [4.15, 2.82, 37.04], [4.55, 0.77, 37.05], [4.55, 0.77, 34.86], [4.14, 2.82, 34.84], [4.14, 2.83, 32.68], [4.55, 0.77, 32.64], [4.56, 0.77, 30.55], [4.15, 2.81, 30.4], [1.71, 4.47, 41.34], [2.11, 2.41, 41.46], [2.11, 2.41, 39.21], [1.71, 4.47, 39.24], [1.71, 4.47, 37.04], [2.11, 2.41, 37.05], [2.11, 2.41, 34.86], [1.71, 4.47, 34.83], [1.71, 4.47, 32.68], [2.11, 2.41, 32.63], [2.11, 2.41, 30.52], [1.7, 4.47, 30.39]], "largest_force_eV_per_A": 0.054}, "notes_on_the_results": {"known_limit": "Against measurements of liquid metals on crystals with a gap, this method's works of separation did worse than predicting no change. They are those of ideal, clean faces, and can be many times the measured ones, above all on diamond, SiC and nitrides. "}, "run_times": ["structure search with the learned potential PET-MAD and D3 (216 atoms): 220 s on 16 vCPUs (AMD EPYC).", "r²SCAN+rVV10 potentials and edges of a bulk crystal in our DFT code (12 atoms): 6 s on 16 vCPUs (AMD EPYC).", "HSE06 band edges of a bulk crystal in our DFT code (12 atoms): 20 s on 16 vCPUs (AMD EPYC).", "r²SCAN+rVV10 relaxation of a slab in our DFT code, 5 runs (60 to 216 atoms): 34 to 2,160 s each on 16 vCPUs (AMD EPYC).", "r²SCAN+rVV10 single point of a slab in our DFT code, 2 runs (216 atoms): 568 to 586 s each on 60 vCPUs (Intel Xeon).", "r²SCAN+rVV10 single point of a slab in our DFT code, 3 runs (60 to 156 atoms): 68 to 149 s each on 16 vCPUs (AMD EPYC)."]}